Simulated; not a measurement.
{"formula": "Y2Rh3Ir3B4", "space_group": "P2/m", "property": "plasma frequency and Fermi velocity", "method": {"name": "r²SCAN", "program": "The DFT code and BoltzTraP2 26.3.1", "known_error": "In our tests on 28 metals, its plasma frequencies missed the measured ones by 13% in the median and were mostly too high, most of all in the magnets Fe and FeSn, at 1.7 and 2.6 times the measured."}, "notes": ["BoltzTraP2 interpolated the bands from 2550 irreducible k-points. The sums over the Fermi surface are at 300 K, without spin–orbit coupling. The plasma frequency is Drude's, unscreened. All electrons are taken to have one mean free path λ, which isn't calculated. Correlations that make electrons heavier are left out."], "values": {"plasma_frequency_eV": 4.4, "rms_fermi_velocity_1e5_m_per_s": 5.55, "resistivity_times_mean_free_path_1e-16_ohm_m2": 15.0, "lowest_plasma_frequency_eV": 2.8, "highest_plasma_frequency_eV": 6.47, "resistivity_times_mean_free_path_along_best_axis_1e-16_ohm_m2": 7.32, "resistivity_times_mean_free_path_along_worst_axis_1e-16_ohm_m2": 33.0}, "structure": {"cell": {"a": 5.406, "b": 3.126, "c": 9.391, "beta": 90.09}, "sites": [["Y", "2m", 0.2494, 0, 0.2501], ["Rh", "1b", 0, 0.5, 0], ["Rh", "1e", 0.5, 0.5, 0], ["Rh", "1f", 0, 0.5, 0.5], ["Ir", "1h", 0.5, 0.5, 0.5], ["Ir", "2n", 0.2494, 0.5, 0.7506], ["B", "2m", 0.2505, 0, 0.5837], ["B", "2m", 0.2499, 0, 0.9158]], "relaxed_in": "r²SCAN", "starting_structure": "a guess, made by putting other elements into another crystal's structure, and relaxing or resizing it with learned potentials"}, "ground_state": {"method": "r²SCAN", "program": "dft", "energy_above_hull_meV_per_atom": 22, "magnetic_order": "none"}, "notes_on_the_results": {"notes": ["The plasma frequency is 6.47 eV along b, 2.88 at 22° from a and 2.80 at 8° from [101], with a root mean square of 4.40. On their own k-mesh, these sums have 0.32 states per eV and atom at the Fermi level.", "The resistivity times λ is 7.32 × 10⁻¹⁶ Ω m² along b, 30.7 at 3° from [10−1] and 33.0 at 27° from the normal to the bc plane, with a harmonic mean of 15.0."]}, "run_times": {"this_property": ["r²SCAN single point with band energies, 9 runs (12 atoms, 270 k-points): from 11 s (bands at 345 k-points) to 22 s (bands at 850 k-points) on 16 vCPUs (AMD EPYC), summing to 2.4 min.", "BoltzTraP2, band interpolation and Boltzmann transport, 4 runs (12 atoms, 8 bands): from 8 s (131 irreducible k-points) to 48 s (2,550 irreducible k-points) on 4 vCPUs (AMD EPYC), summing to 73 s.", "Together these used 44 vCPU-minutes."]}}